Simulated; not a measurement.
{"formula": "Ra2ZnMoO6", "space_group": "Fm-3m", "property": "elastic stiffness", "method": {"name": "r²SCAN, from the stresses under strains of about 1% with the atoms relaxed, at 0 K", "program": "dft", "known_error": "In our tests of r²SCAN on semiconductors and insulators without moments, the bulk modulus was typically 6% from the measured one (167 crystals), and the shear modulus 4%, mostly too high (57)."}, "notes": ["The constants are the independent ones, in Voigt's notation.", "The first three moduli are a polycrystal's, as Hill's means of Reuss's and Voigt's bounds, and they give the sound speeds and the Debye temperature. The hydrostatic bulk modulus is a single crystal's, in the limit of zero pressure. The minimum conductivity is Cahill's estimate of what vibrations alone would carry in the same solid fully disordered, at high temperature, and isn't the crystal's.", "An elastically stable crystal can still have unstable vibrations.", "The values leave out spin–orbit coupling.", "The remaining notes are on the crystal's structure and ground state.", "Nearly all the compounds of Ra from which the hull is built are copies of like elements' compounds, so a missing competing phase is likelier than usual.", "The gap in r²SCAN is typically 20 to 30% too narrow, by our tests."], "caution": "Some of these results are doubtful; see the notes after them.", "structure": {"cell": {"a": 8.231}, "sites": [["Ra", "8c", 0.25, 0.25, 0.25], ["Zn", "4a", 0, 0, 0], ["Mo", "4b", 0.5, 0.5, 0.5], ["O", "24e", 0.2648, 0, 0]], "relaxed_in": "r²SCAN", "starting_structure": "a guess, made by putting other elements into another crystal's structure, with its cell estimated from like compounds, by learned potentials and a fit to DFT's volumes"}, "values": {"bulk_modulus_GPa": 133, "shear_modulus_GPa": 49.6, "young_modulus_GPa": 132, "poisson_ratio": 0.33, "elastically_stable": true, "elastic_constants_GPa": {"C11": 160, "C12": 120, "C44": 89.4}, "density_g_per_cm3": 8.45, "hydrostatic_bulk_modulus_GPa": 133, "bulk_modulus_bounds_GPa": [133, 133], "shear_modulus_bounds_GPa": [37.5, 61.6], "universal_anisotropy_index": 3.2, "bulk_over_shear_modulus": 2.69, "young_moduli_along_x_y_z_GPa": [57.1, 57.1, 57.1], "linear_compressibilities_along_x_y_z_per_TPa": [2.5, 2.5, 2.5], "longitudinal_sound_speed_km_per_s": 4.86, "transverse_sound_speed_km_per_s": 2.42, "mean_sound_speed_km_per_s": 2.72, "debye_temperature_K": 336, "minimum_lattice_thermal_conductivity_W_per_m_K": 0.93}, "ground_state": {"method": "r²SCAN", "program": "dft", "energy_above_hull_meV_per_atom": 11, "magnetic_order": "none"}, "notes_on_the_results": {"notes": ["The crystal is so anisotropic that its polycrystal's shear modulus, and what follows from that, is only a rough guide."]}, "run_times": {"this_property": ["r²SCAN relaxation in a fixed cell for the elastic constants, 3 runs (10 atoms, 5×5×5 k-mesh): from 6 s (2 steps) to 29 s (6 steps) on 4 vCPUs (AMD EPYC), summing to 57 s."]}}